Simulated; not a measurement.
{"material": "Pm-3m TbHg(100) on F-43m AlAs(110)", "family": "metals on semiconductors and insulators", "design": {"substrate": "AlAs", "film": "TbHg", "fit": 1}, "method": "One abrupt interface between two stoichiometric slabs in vacuum, at 0 K, with the film strained to the substrate. Each crystal was relaxed beforehand in r²SCAN+rVV10 in VASP. The learned potential PET-MAD ranked its faces and endings, and with D3 chose the arrangement, and but for a ferromagnet set the film's thinning and inner displacements and each slab's far face, which DFT holds as they are. r²SCAN+rVV10 in our DFT code (PAW, 480 eV, dipole correction) relaxed up to 6 Å on each side of the interface, and the same atoms of each slab alone, for up to three pairs of endings. The values are those of the pair with the highest work of separation less what its two cuts cost in the potential. Band edges are those of the unstrained bulk crystals in HSE06, plus any spin–orbit shift from r²SCAN in VASP, lined up by the atoms' potentials in each slab's middle, and followed to the interface along any field there.", "check_against_measurements": {"summary": "The barriers were compared with published measurements on 249 pairs, whatever face was measured and with a pair's two barriers related by its measured gap, and were 0.45 eV off for electrons and 0.53 for holes (root mean square), with the largest misses on wide gaps. Their differences between two substrates under one metal beat predicting none, though for electrons only narrowly without the gaps of over 5 eV, but those between two metals on one substrate didn't: they were 0.44 eV off against 0.38, though 70% of those measured at 0.2 eV or more had the right sign. The works were compared with those of 62 pairs, mostly from liquid drops on ceramics or glass and then raised by 28% (the median by which the solid metals' calculated surface energies exceed their liquids' measured surface tensions), and were 0.76 J/m² too high on average, most of all on nitrides, SiC and diamond, and their differences were worse than predicting none (1.04 against 0.54 J/m²). The dipole is unchecked. Where two metals' barriers were calculated to differ by 0.65 eV or more, the measured difference was typically a third of that, so a ranking of metals is the calculation's, and may not hold in real contacts. The 25 electron barriers that were calculated at 0.6 eV or less, with 1.5 eV or more for holes, were 0.5 eV too low on average. About a fifth of the library was added after this comparison: most of its magnets, ordered alloys and semimetals, every crystal of over 24 atoms, and those with Pr, Nd or a noble gas. Eleven electron barriers with those metals, seven of them Cr's, were then 0.77 eV off, or 0.43 without Cr on BN, which was 2.2 eV too low. Three more were stopped unfinished.", "properties": {"electron barrier": {"bar": "missed, with an error in a change of substrate of 0.63 eV, against a bar of 0.40 and 1.31 for predicting no change", "least_change_taken_as_resolved": "0.65 eV"}, "hole barrier": {"bar": "missed, with an error in a change of substrate of 0.80 eV, against a bar of 0.40 and 1.71 for predicting no change", "least_change_taken_as_resolved": "0.8 eV"}}, "failed": {"a barrier's change between two metals on one substrate": "an error of 0.44 eV, against a bar of 0.40 and 0.38 for predicting no change", "work of separation": "an error in a change of 1.04 J/m², against a bar of 0.45 and 0.54 for predicting no change"}}, "warnings": ["The 4f electrons of Tb are held in the core, as for a trivalent atom.", "Nothing tests whether the two crystals would react, or whether this interface could be grown. Other faces, endings or oxygen contents can give very different values."], "caution": "Some of these results are doubtful; see the notes after them.", "substrate": {"formula": "AlAs", "space_group": "F-43m", "lattice_lengths_A": [5.667, 5.667, 5.667], "face": "(110)", "cells_in_the_ending": 1, "outer_planes_before_relaxing": "AlAs, AlAs at 2.0 Å", "hse06_gap_eV": 1.98, "spin_orbit_coupling_included": true, "bare_ionisation_energy_eV": 5.74, "bare_electron_affinity_eV": 3.76}, "film": {"formula": "TbHg", "space_group": "Pm-3m", "lattice_lengths_A": [3.695, 3.695, 3.695], "face": "(100)", "cells_in_the_ending": 1, "outer_planes_before_relaxing": "Tb, Hg at 1.8 Å", "bare_work_function_eV": 3.34}, "fit": "10 cells of TbHg(100) on 6 of AlAs(110), with [03-1] along [001], in 136.3 Å² and 188 atoms; the film is strained by +2.9% and −3.0% in the plane and +0.3% along its normal", "values": {"electron_barrier_eV": 0.63, "hole_barrier_eV": 1.35, "work_of_separation_J_per_m2": 2.1, "shortest_distance_across_A": 2.73, "interface_dipole_eV": -1.06}, "standard_errors": {}, "definitions": {"electron_barrier_eV": "The substrate's conduction edge less the Fermi level.", "hole_barrier_eV": "The Fermi level less the substrate's valence edge.", "work_of_separation_J_per_m2": "The energy to part the interface into two relaxed slabs, with the film still strained.", "shortest_distance_across_A": "The shortest distance between an atom of the substrate and one of the film.", "interface_dipole_eV": "How far joining raises the film's levels against the substrate's, from where a common vacuum level puts them."}, "search": ["the learned potential PET-MAD, with D3's dispersion, relaxed 32 placings of 2 pairs of endings, and has a work of separation of 2.12 J/m² for this one", "AlAs ends, before relaxing and in one cell of its face, in AlAs, AlAs at 2.0 Å", "TbHg ends, before relaxing and in one cell of its face, in Tb, Hg at 1.8 Å", "the potential has no spin, and was given Y in place of Tb"], "other_endings": ["in the same DFT with TbHg ending in Hg, Tb at 1.8 Å, which ranks 1.12 J/m² behind: electron barrier 0.88 eV, hole barrier 1.10 eV, dipole −0.29 eV and work of separation 0.97 J/m²"], "bonding": "shortest distance across 2.73 Å (Tb–As, the film's atom first); contacts within 1.17 times their covalent radii and 0.7 Å of both atoms' shortest: Tb–As 11.0 per nm² at 2.73–3.24 Å, Tb–Al 13.9 per nm² at 2.97–3.53 Å", "structure": {"cell_A": [[0.0, 11.334, 0.0], [-12.022, 0.0, 0.0], [0.0, 0.0, 44.8]], "symbols": "Al As Al As Al As Al As Al As Al As Al As Al As Al As Al As Al As Al As Al As Al As Al As Al As Al As Al As Al As Al As Al As Al As Al As Al As Al As Al As Al As Al As Al As Al As Al As Al As Al As Al As Al As Al As Al As Al As Al As Al As Al As Al As Al As Al As Al As Al As Al As Al As Al As Al As Al As Al As Al As Al As Hg Tb Hg Tb Hg Tb Hg Tb Hg Tb Hg Tb Hg Tb Hg Tb Hg Tb Hg Tb Hg Tb Hg Tb Hg Tb Hg Tb Hg Tb Hg Tb Hg Tb Hg Tb Hg Tb Hg Tb Hg Tb Hg Tb Hg Tb Hg Tb Hg Tb Hg Tb Hg Tb Hg Tb Hg Tb Hg Tb Hg Tb Hg Tb Hg Tb Hg Tb Hg Tb Hg Tb Hg Tb Hg Tb Hg Tb Hg Tb", "substrate_atoms": 108, "positions_from_the_learned_potential_A": [[-8.02, 10.91, 7.48], [-6.01, 4.08, 6.8], [-6.01, 2.85, 8.92], [-8.02, 1.43, 9.03], [-8.01, 11.32, 11.04], [-6.01, 4.22, 11.0], [-6.01, 2.83, 13.02], [-8.01, 1.42, 13.02], [-8.01, 0.0, 15.02], [-6.01, 4.25, 15.02], [-6.01, 2.83, 17.03], [-8.01, 1.42, 17.03], [-8.05, 11.32, 18.99], [-6.0, 4.26, 19.02], [-6.04, 2.76, 20.93], [-8.08, 1.41, 21.0], [-7.95, 0.12, 23.11], [-6.18, 3.85, 23.09], [-8.02, 5.24, 7.48], [-6.01, 9.75, 6.8], [-6.01, 8.52, 8.92], [-8.02, 7.09, 9.03], [-8.01, 5.65, 11.04], [-6.01, 9.89, 11.0], [-6.01, 8.5, 13.02], [-8.01, 7.08, 13.02], [-8.01, 5.67, 15.02], [-6.01, 9.92, 15.02], [-6.01, 8.5, 17.03], [-8.01, 7.08, 17.03], [-8.01, 5.67, 19.01], [-6.03, 9.93, 19.01], [-5.98, 8.5, 20.97], [-7.99, 7.09, 21.04], [-8.05, 5.7, 23.1], [-5.92, 9.82, 23.05], [-4.01, 10.91, 7.48], [-2.01, 4.08, 6.8], [-2.0, 2.85, 8.92], [-4.01, 1.43, 9.03], [-4.01, 11.32, 11.04], [-2.0, 4.22, 11.0], [-2.0, 2.83, 13.02], [-4.01, 1.42, 13.02], [-4.01, 0.0, 15.02], [-2.0, 4.25, 15.02], [-2.0, 2.83, 17.03], [-4.01, 1.42, 17.03], [-4.01, 11.3, 18.94], [-1.97, 4.26, 19.02], [-1.98, 2.82, 20.98], [-3.99, 1.41, 20.9], [-3.97, 11.3, 22.85], [-2.15, 4.13, 23.0], [-4.01, 5.24, 7.48], [-2.01, 9.75, 6.8], [-2.0, 8.52, 8.92], [-4.01, 7.09, 9.03], [-4.01, 5.65, 11.04], [-2.0, 9.89, 11.0], [-2.0, 8.5, 13.02], [-4.01, 7.08, 13.02], [-4.01, 5.67, 15.02], [-2.0, 9.92, 15.02], [-2.0, 8.5, 17.03], [-4.01, 7.08, 17.03], [-3.99, 5.66, 19.02], [-2.01, 9.93, 19.02], [-2.03, 8.57, 21.05], [-4.01, 7.06, 21.06], [-4.22, 5.67, 23.13], [-1.97, 9.91, 23.11], [-0.0, 10.91, 7.48], [-10.02, 4.08, 6.8], [-10.02, 2.85, 8.92], [-0.0, 1.43, 9.03], [-12.02, 11.32, 11.04], [-10.02, 4.22, 11.0], [-10.02, 2.83, 13.02], [0.0, 1.42, 13.02], [0.0, 0.0, 15.02], [-10.02, 4.25, 15.02], [-10.02, 2.83, 17.03], [-12.02, 1.42, 17.03], [-0.0, 0.01, 19.09], [-10.02, 4.27, 19.02], [-10.08, 2.9, 21.04], [-12.0, 1.36, 21.25], [-10.88, 0.7, 23.51], [-10.28, 4.42, 22.97], [-0.0, 5.24, 7.48], [-10.02, 9.75, 6.8], [-10.02, 8.52, 8.92], [-0.0, 7.09, 9.03], [-12.02, 5.65, 11.04], [-10.02, 9.89, 11.0], [-10.02, 8.5, 13.02], [0.0, 7.08, 13.02], [0.0, 5.67, 15.02], [-10.02, 9.92, 15.02], [-10.02, 8.5, 17.03], [-12.02, 7.08, 17.03], [-12.01, 5.69, 19.01], [-10.04, 9.91, 19.06], [-10.0, 8.5, 21.06], [-0.04, 7.16, 20.98], [-0.31, 5.93, 23.06], [-9.84, 9.67, 23.25], [-3.66, 2.93, 38.0], [-6.07, 4.06, 36.34], [-3.66, 2.94, 34.47], [-6.07, 4.07, 32.61], [-3.66, 2.93, 30.75], [-5.94, 4.06, 28.99], [-3.79, 2.94, 26.81], [-6.12, 5.11, 25.5], [-0.06, 4.06, 38.0], [-2.46, 5.2, 36.34], [-0.06, 4.07, 34.47], [-2.46, 5.2, 32.61], [-0.06, 4.07, 30.75], [-2.42, 5.15, 29.0], [-12.01, 3.92, 26.95], [-2.21, 5.31, 25.47], [-8.47, 5.2, 38.0], [-10.87, 6.33, 36.34], [-8.47, 5.21, 34.47], [-10.87, 6.34, 32.61], [-8.47, 5.2, 30.75], [-11.0, 6.3, 28.89], [-8.48, 4.94, 27.39], [-10.32, 5.97, 25.34], [-2.46, 10.86, 38.0], [-4.86, 0.66, 36.34], [-2.46, 10.87, 34.47], [-4.86, 0.67, 32.61], [-2.46, 10.87, 30.75], [-4.87, 0.69, 28.87], [-2.65, 10.86, 26.94], [-5.6, 0.87, 25.18], [-10.88, 0.66, 38.0], [-1.26, 1.8, 36.34], [-10.87, 0.67, 34.47], [-1.26, 1.8, 32.61], [-10.87, 0.67, 30.75], [-1.45, 1.83, 28.77], [-11.78, 0.84, 26.43], [-1.9, 1.43, 24.37], [-7.27, 1.8, 38.0], [-9.67, 2.93, 36.34], [-7.27, 1.8, 34.47], [-9.67, 2.93, 32.61], [-7.27, 1.8, 30.75], [-9.89, 2.69, 28.78], [-7.35, 1.95, 27.3], [-8.68, 2.81, 24.56], [-1.26, 7.46, 38.0], [-3.66, 8.6, 36.34], [-1.26, 7.47, 34.47], [-3.66, 8.6, 32.61], [-1.26, 7.47, 30.75], [-3.63, 8.76, 29.01], [-1.41, 7.63, 27.26], [-3.9, 8.58, 24.91], [-9.67, 8.6, 38.0], [-0.05, 9.73, 36.34], [-9.67, 8.61, 34.47], [-0.06, 9.74, 32.61], [-9.67, 8.6, 30.75], [-12.0, 9.95, 28.73], [-9.72, 8.51, 27.16], [-0.08, 9.09, 24.96], [-6.07, 9.73, 38.0], [-8.47, 10.86, 36.34], [-6.07, 9.74, 34.47], [-8.47, 10.87, 32.61], [-6.07, 9.74, 30.75], [-8.35, 10.79, 29.04], [-6.03, 9.68, 27.05], [-9.13, 11.18, 25.82], [-4.87, 6.33, 38.0], [-7.27, 7.46, 36.34], [-4.86, 6.34, 34.47], [-7.27, 7.47, 32.61], [-4.86, 6.34, 30.75], [-7.27, 7.39, 28.77], [-4.53, 6.54, 27.38], [-7.67, 8.35, 24.76]], "relaxed_positions_A": [[-8.02, 10.91, 7.48], [-6.01, 4.08, 6.8], [-6.01, 2.85, 8.92], [-8.02, 1.43, 9.03], [-8.01, 11.32, 11.04], [-6.01, 4.22, 11.0], [-6.01, 2.83, 13.02], [-8.01, 1.42, 13.02], [-8.01, 0.0, 15.02], [-6.01, 4.25, 15.02], [-6.01, 2.83, 17.03], [-8.01, 1.42, 17.03], [-8.05, 11.31, 19.01], [-6.0, 4.27, 19.02], [-6.03, 2.75, 20.92], [-8.07, 1.41, 21.0], [-7.94, 0.1, 23.1], [-6.15, 3.84, 23.08], [-8.02, 5.24, 7.48], [-6.01, 9.75, 6.8], [-6.01, 8.52, 8.92], [-8.02, 7.09, 9.03], [-8.01, 5.65, 11.04], [-6.01, 9.89, 11.0], [-6.01, 8.5, 13.02], [-8.01, 7.08, 13.02], [-8.01, 5.67, 15.02], [-6.01, 9.92, 15.02], [-6.01, 8.5, 17.03], [-8.01, 7.08, 17.03], [-8.01, 5.68, 19.04], [-6.03, 9.92, 19.02], [-5.98, 8.49, 21.0], [-7.99, 7.07, 21.07], [-8.01, 5.7, 23.14], [-5.89, 9.86, 23.04], [-4.01, 10.91, 7.48], [-2.01, 4.08, 6.8], [-2.0, 2.85, 8.92], [-4.01, 1.43, 9.03], [-4.01, 11.32, 11.04], [-2.0, 4.22, 11.0], [-2.0, 2.83, 13.02], [-4.01, 1.42, 13.02], [-4.01, 0.0, 15.02], [-2.0, 4.25, 15.02], [-2.0, 2.83, 17.03], [-4.01, 1.42, 17.03], [-4.01, 11.29, 18.96], [-1.97, 4.25, 19.02], [-1.96, 2.82, 20.99], [-3.98, 1.42, 20.87], [-3.93, 11.34, 22.85], [-2.14, 4.12, 23.02], [-4.01, 5.24, 7.48], [-2.01, 9.75, 6.8], [-2.0, 8.52, 8.92], [-4.01, 7.09, 9.03], [-4.01, 5.65, 11.04], [-2.0, 9.89, 11.0], [-2.0, 8.5, 13.02], [-4.01, 7.08, 13.02], [-4.01, 5.67, 15.02], [-2.0, 9.92, 15.02], [-2.0, 8.5, 17.03], [-4.01, 7.08, 17.03], [-3.98, 5.67, 19.04], [-2.01, 9.92, 19.04], [-2.03, 8.57, 21.1], [-4.01, 7.05, 21.06], [-4.24, 5.68, 23.13], [-2.0, 9.9, 23.17], [-0.0, 10.91, 7.48], [-10.02, 4.08, 6.8], [-10.02, 2.85, 8.92], [-0.0, 1.43, 9.03], [-12.02, 11.32, 11.04], [-10.02, 4.22, 11.0], [-10.02, 2.83, 13.02], [0.0, 1.42, 13.02], [0.0, 0.0, 15.02], [-10.02, 4.25, 15.02], [-10.02, 2.83, 17.03], [-12.02, 1.42, 17.03], [-0.0, 0.01, 19.1], [-10.01, 4.27, 19.01], [-10.08, 2.89, 21.03], [-11.99, 1.36, 21.23], [-10.94, 0.7, 23.52], [-10.25, 4.4, 22.96], [-0.0, 5.24, 7.48], [-10.02, 9.75, 6.8], [-10.02, 8.52, 8.92], [-0.0, 7.09, 9.03], [-12.02, 5.65, 11.04], [-10.02, 9.89, 11.0], [-10.02, 8.5, 13.02], [0.0, 7.08, 13.02], [0.0, 5.67, 15.02], [-10.02, 9.92, 15.02], [-10.02, 8.5, 17.03], [-12.02, 7.08, 17.03], [-12.02, 5.69, 19.02], [-10.04, 9.9, 19.06], [-10.01, 8.48, 21.07], [-0.05, 7.15, 20.98], [-0.28, 5.88, 23.05], [-9.85, 9.69, 23.22], [-3.67, 2.93, 38.0], [-6.07, 4.06, 36.34], [-3.67, 2.94, 34.46], [-6.07, 4.07, 32.6], [-3.67, 2.94, 30.75], [-5.98, 4.05, 28.99], [-3.81, 2.94, 26.86], [-6.08, 5.05, 25.53], [-0.06, 4.06, 38.0], [-2.46, 5.2, 36.34], [-0.06, 4.07, 34.46], [-2.46, 5.2, 32.6], [-0.06, 4.07, 30.75], [-2.46, 5.17, 29.02], [-12.06, 3.99, 27.06], [-2.23, 5.33, 25.5], [-8.48, 5.2, 38.0], [-10.88, 6.33, 36.34], [-8.48, 5.21, 34.46], [-10.88, 6.34, 32.6], [-8.48, 5.2, 30.75], [-10.99, 6.31, 28.88], [-8.49, 4.94, 27.38], [-10.33, 5.94, 25.36], [-2.47, 10.86, 38.0], [-4.87, 0.66, 36.34], [-2.46, 10.87, 34.46], [-4.87, 0.67, 32.6], [-2.46, 10.87, 30.75], [-4.84, 0.68, 28.87], [-2.57, 10.82, 27.0], [-5.59, 0.82, 25.18], [-10.88, 0.66, 38.0], [-1.26, 1.8, 36.34], [-10.88, 0.67, 34.46], [-1.26, 1.8, 32.6], [-10.88, 0.67, 30.75], [-1.45, 1.84, 28.82], [-11.73, 0.93, 26.5], [-1.99, 1.49, 24.58], [-7.28, 1.8, 38.0], [-9.68, 2.93, 36.34], [-7.27, 1.81, 34.46], [-9.68, 2.94, 32.6], [-7.27, 1.8, 30.75], [-9.88, 2.69, 28.74], [-7.31, 1.93, 27.3], [-8.61, 2.79, 24.55], [-1.26, 7.46, 38.0], [-3.67, 8.6, 36.34], [-1.26, 7.47, 34.46], [-3.67, 8.6, 32.6], [-1.26, 7.47, 30.75], [-3.63, 8.76, 29.03], [-1.44, 7.63, 27.3], [-3.97, 8.53, 24.98], [-9.68, 8.6, 38.0], [-0.06, 9.73, 36.34], [-9.68, 8.61, 34.46], [-0.06, 9.74, 32.6], [-9.68, 8.6, 30.75], [-11.97, 9.94, 28.73], [-9.71, 8.51, 27.14], [-0.07, 9.03, 24.98], [-6.07, 9.73, 38.0], [-8.48, 10.86, 36.34], [-6.07, 9.74, 34.46], [-8.48, 10.87, 32.6], [-6.07, 9.74, 30.75], [-8.39, 10.81, 29.02], [-6.08, 9.7, 27.09], [-9.15, 11.17, 25.8], [-4.87, 6.33, 38.0], [-7.27, 7.46, 36.34], [-4.87, 6.34, 34.46], [-7.27, 7.47, 32.6], [-4.87, 6.34, 30.75], [-7.28, 7.39, 28.78], [-4.56, 6.55, 27.4], [-7.67, 8.35, 24.74]], "largest_force_eV_per_A": 0.026}, "notes_on_the_results": {"known_limit": "Against measurements of liquid metals on crystals with a gap, this method's works of separation did worse than predicting no change. They are those of ideal, clean faces, and can be many times the measured ones, above all on diamond, SiC and nitrides. Where our DFT code holds a lanthanide's 4f shell in the core, it uses pslibrary's PAW files with an added f projector. That projector was set by agreement with VASP, so a repeat in VASP isn't wholly independent. Where a line on other endings gives only their values, their warnings weren't printed. Such an ending may have a field, charge in its bands, next to no gap or rearranged atoms, as about half of those in a test of junctions did. Our DFT code often warns that a k-mesh, which is shifted off Γ, lacks the crystal's symmetry. For 107 bulk crystals with that warning, the HSE06 gaps were within 0.1 eV of VASP's. Its effect on the slabs is untested.", "warnings": ["The interface has rearranged, moving an atom of Al in AlAs by 1.4 Å and an atom of Tb in TbHg by 1.2 Å. The work includes that, and another search could end elsewhere."]}, "run_times": ["structure search with the learned potential PET-MAD and D3 (188 atoms): 409 s on 16 vCPUs (AMD EPYC).", "r²SCAN+rVV10 potentials and edges of a bulk crystal in our DFT code (2 atoms): 4 s on 16 vCPUs (AMD EPYC).", "HSE06 band edges of a bulk crystal in our DFT code (2 atoms): 6 s on 16 vCPUs (AMD EPYC).", "r²SCAN+rVV10 relaxation of a slab in our DFT code, 3 runs (108 to 188 atoms): 45 to 1,752 s each on 16 vCPUs (AMD EPYC, Intel Xeon).", "r²SCAN+rVV10 single point of a slab in our DFT code, 2 runs (188 atoms): 353 to 480 s each on 60 vCPUs (AMD EPYC).", "r²SCAN+rVV10 single point of a slab in our DFT code (108 atoms): 109 s on 16 vCPUs (AMD EPYC).", "r²SCAN+rVV10 relaxation of a slab in our DFT code, 2 runs (80 atoms): 361 to 613 s each on 16 vCPUs (AMD EPYC).", "r²SCAN+rVV10 single point of a slab in our DFT code, 2 runs (80 atoms): 904 to 1,262 s each on 16 vCPUs (AMD EPYC, Intel Xeon)."]}